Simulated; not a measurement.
{"formula": "La4SnSbS2", "space_group": "P2/m", "property": "plasma frequency and Fermi velocity", "method": {"name": "r²SCAN+rVV10", "program": "The DFT code and BoltzTraP2 26.3.1", "known_error": "In our tests on 28 metals, its plasma frequencies missed the measured ones by 13% in the median and were mostly too high, most of all in the magnets Fe and FeSn, at 1.7 and 2.6 times the measured."}, "notes": ["BoltzTraP2 interpolated the bands from 666 irreducible k-points. The sums over the Fermi surface are at 300 K, without spin–orbit coupling. The plasma frequency is Drude's, unscreened. All electrons are taken to have one mean free path λ, which isn't calculated. Correlations that make electrons heavier are left out."], "structure": {"cell": {"a": 7.671, "b": 4.427, "c": 7.548, "beta": 109.74}, "sites": [["La", "2m", 0.2426, 0, 0.7333], ["La", "2n", 0.2541, 0.5, 0.2661], ["Sn", "1a", 0, 0, 0], ["Sb", "1e", 0.5, 0.5, 0], ["S", "1f", 0, 0.5, 0.5], ["S", "1g", 0.5, 0, 0.5]], "relaxed_in": "r²SCAN+rVV10", "starting_structure": "a guess, made by putting other elements into a known structure and scaling its cell"}, "values": {"plasma_frequency_eV": 2.98, "rms_fermi_velocity_1e5_m_per_s": 5.61, "resistivity_times_mean_free_path_1e-16_ohm_m2": 31.2, "lowest_plasma_frequency_eV": 2.96, "highest_plasma_frequency_eV": 3.0, "resistivity_times_mean_free_path_along_best_axis_1e-16_ohm_m2": 30.3, "resistivity_times_mean_free_path_along_worst_axis_1e-16_ohm_m2": 32.4}, "ground_state": {"method": "r²SCAN+rVV10", "program": "dft", "energy_above_hull_meV_per_atom": 57, "magnetic_order": "none"}, "notes_on_the_results": {"notes": ["The plasma frequency is 3.00 eV at 2° from [101], 2.99 along [10−1] and 2.96 along b, with a root mean square of 2.98. On their own k-mesh, these sums have 0.33 states per eV and atom at the Fermi level.", "The resistivity times λ is 30.3 × 10⁻¹⁶ Ω m² along b, 30.8 at 4° from the normal to the bc plane and 32.4 at 4° from c, with a harmonic mean of 31.2."]}, "run_times": {"this_property": ["r²SCAN+rVV10 single point with band energies, 5 runs (8 atoms, 200 k-points): from 14 s (bands at 257 k-points) to 23 s (bands at 666 k-points) on 16 vCPUs (Intel Xeon), summing to 94 s.", "BoltzTraP2, band interpolation and Boltzmann transport, 3 runs (8 atoms, 3 bands): from 3 s (257 irreducible k-points) to 4 s (666 irreducible k-points) on 4 vCPUs (Intel Xeon), summing to 11 s.", "Together these used 26 vCPU-minutes."]}}